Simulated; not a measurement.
{"material": "Pm-3m Sc₃InN(110) on Ibam SiSe₂(010)", "family": "metals on semiconductors and insulators", "design": {"substrate": "SiSe2", "film": "Sc3InN", "fit": 1}, "method": "One abrupt interface between two stoichiometric slabs in vacuum, at 0 K, with the film strained to the substrate. Indices are on the axes of each space group's standard setting. Each crystal was relaxed beforehand in r²SCAN+rVV10 in VASP. The learned potential PET-MAD ranked its faces and endings, and with D3 chose the arrangement, and but for magnetic metals and some other magnets set the film's thinning and inner displacements and each slab's far face, which DFT holds as they are. r²SCAN+rVV10 in our DFT code (PAW, 480 eV, dipole correction) relaxed up to 6 Å on each side of the interface, and the same atoms of each slab alone, for up to three pairs of endings. The values are those of the pair with the highest work of separation less the cost of its two cuts, which is the potential's less what the bare slabs gain in DFT. Band edges are those of the unstrained bulk crystals in HSE06, plus any spin–orbit shift from r²SCAN in VASP, lined up by the atoms' potentials in each slab's middle, and followed to the interface along any field there.", "check_against_measurements": {"summary": "The barriers were compared with published measurements on 249 pairs, whatever face was measured and with a pair's two barriers related by its measured gap, and were 0.45 eV off for electrons and 0.53 for holes (root mean square), with the largest misses on wide gaps. Their differences between two substrates under one metal beat predicting none, though for electrons only narrowly without the gaps of over 5 eV, but those between two metals on one substrate didn't: they were 0.44 eV off against 0.38, though 70% of those measured at 0.2 eV or more had the right sign. The works were compared with those of 62 pairs, mostly from liquid drops on ceramics or glass and then raised by 28% (the median by which the solid metals' calculated surface energies exceed their liquids' measured surface tensions), and were 0.76 J/m² too high on average, most of all on nitrides, SiC and diamond, and their differences were worse than predicting none (1.04 against 0.54 J/m²). The dipole is unchecked. Where two metals' barriers were calculated to differ by 0.65 eV or more, the measured difference was typically a third of that, so a ranking of metals is the calculation's, and may not hold in real contacts. The 25 electron barriers that were calculated at 0.6 eV or less, with 1.5 eV or more for holes, were 0.5 eV too low on average. About a fifth of the library was added after this comparison: most of its magnets, ordered alloys and semimetals, every crystal of over 24 atoms, and those with Pr, Nd or a noble gas. Eleven electron barriers with those metals, seven of them Cr's, were then 0.77 eV off, or 0.43 without Cr on BN, which was 2.2 eV too low. Three more were stopped unfinished.", "properties": {"electron barrier": {"bar": "missed, with an error in a change of substrate of 0.63 eV, against a bar of 0.40 and 1.31 for predicting no change", "least_change_taken_as_resolved": "0.65 eV"}, "hole barrier": {"bar": "missed, with an error in a change of substrate of 0.80 eV, against a bar of 0.40 and 1.71 for predicting no change", "least_change_taken_as_resolved": "0.8 eV"}}, "failed": {"a barrier's change between two metals on one substrate": "an error of 0.44 eV, against a bar of 0.40 and 0.38 for predicting no change", "work of separation": "an error in a change of 1.04 J/m², against a bar of 0.45 and 0.54 for predicting no change"}}, "known_limit": "Against measurements of liquid metals on crystals with a gap, this method's works of separation did worse than predicting no change. They are those of ideal, clean faces, and can be many times the measured ones, above all on diamond, SiC and nitrides. Our DFT code often warns that a k-mesh, which is shifted off Γ, lacks the crystal's symmetry. For 107 bulk crystals with that warning, the HSE06 gaps were within 0.1 eV of VASP's. Its effect on the slabs is untested.", "warnings": ["Nothing tests how far the two crystals would react in time, or whether this interface could be grown. Other faces, endings or oxygen contents can give very different values."], "caution": "Some of these results are doubtful; see the notes after them.", "substrate": {"formula": "SiSe2", "space_group": "Ibam", "lattice_lengths_A": [6.008, 9.642, 5.851], "face": "(010)", "cells_in_the_ending": 1, "outer_planes_before_relaxing": "Se₂, Si₂ at 1.2 Å, Se₂ at 2.4 Å", "on_the_relaxed_bare_face": "each element's outermost atom lies at a depth of 0.0 Å for Se and 1.2 Å for Si", "hse06_gap_eV": 2.66, "r2scan_rvv10_gap_without_spin_orbit_coupling_eV": 2.04, "spin_orbit_coupling_included": true, "bare_ionisation_energy_eV": 6.22, "bare_electron_affinity_eV": 3.56}, "film": {"formula": "Sc3InN", "space_group": "Pm-3m", "lattice_lengths_A": [4.453, 4.453, 4.453], "face": "(110)", "cells_in_the_ending": 1, "outer_planes_before_relaxing": "Sc, ScInN at 1.6 Å (the cut goes through a plane of Sc₂, and leaves it partly filled, with Sc)", "on_the_relaxed_bare_face": "each element's outermost atom lies at a depth of 0.0 Å for Sc, 1.3 Å for N and 1.5 Å for In", "note": "The lattice lengths are the unstrained crystal's, and the bare levels the strained film's.", "bare_work_function_eV": 2.89}, "fit": "4 cells of Sc₃InN(110) on 3 of SiSe₂(010), with [1-10] along [100], in 105.4 Å² and 152 atoms; the film is strained by −1.5% and −4.6% in the plane and +1.7% along its normal", "values": {"electron_barrier_eV": 0.76, "hole_barrier_eV": 1.9, "work_of_separation_J_per_m2": 1.87, "shortest_distance_across_A": 2.57, "interface_dipole_eV": -1.43}, "standard_errors": {}, "definitions": {"electron_barrier_eV": "The substrate's conduction edge less the Fermi level.", "hole_barrier_eV": "The Fermi level less the substrate's valence edge.", "work_of_separation_J_per_m2": "The energy to part the interface into two relaxed slabs, with the film still strained.", "shortest_distance_across_A": "The shortest distance between an atom of the substrate and one of the film.", "interface_dipole_eV": "How far joining raises the film's levels against the substrate's, from where a common vacuum level puts them."}, "search": ["the learned potential PET-MAD, with D3's dispersion, relaxed 32 placings, and has a work of separation of 1.71 J/m² for this one", "SiSe₂ ends, before relaxing and in one cell of its face, in Se₂, Si₂ at 1.2 Å, Se₂ at 2.4 Å", "Sc₃InN ends, before relaxing and in one cell of its face, in Sc, ScInN at 1.6 Å (the cut goes through a plane of Sc₂, and leaves it partly filled, with Sc)"], "other_endings": [], "bonding": "shortest distance across 2.57 Å (Sc–Se, the film's atom first); contacts within 1.17 times their covalent radii and 0.7 Å of both atoms' shortest: Sc–Se 15.2 per nm² at 2.57–3.27 Å, Sc–Si 3.8 per nm² at 2.68–3.10 Å, In–Se 0.9 per nm² at 2.71 Å", "structure": {"cell_A": [[0.0, 6.008, 0.0], [-17.552, 0.0, 0.0], [0.0, 0.0, 44.8]], "symbols": "Se Se Si Si Se Se Se Se Si Si Se Se Se Se Si Si Se Se Se Se Si Si Se Se Se Se Si Si Se Se Se Se Si Si Se Se Se Se Si Si Se Se Se Se Si Si Se Se Se Se Si Si Se Se Se Se Si Si Se Se Se Se Si Si Se Se Se Se Si Si Se Se Sc Sc In N Sc Sc Sc In N Sc Sc Sc In N Sc Sc Sc In N Sc Sc Sc In N Sc Sc Sc In N Sc Sc Sc In N Sc Sc Sc In N Sc Sc Sc In N Sc Sc Sc In N Sc Sc Sc In N Sc Sc Sc In N Sc Sc Sc In N Sc Sc Sc In N Sc Sc Sc In N Sc Sc Sc In N Sc", "substrate_atoms": 72, "positions_from_the_learned_potential_A": [[-11.7, 4.27, 6.8], [-8.78, 1.77, 6.79], [-7.31, 3.01, 8.02], [-10.24, 3.01, 8.02], [-11.7, 1.74, 9.22], [-8.78, 4.28, 9.23], [-8.78, 1.28, 11.69], [-11.7, 4.73, 11.69], [-10.24, 0.0, 12.88], [-7.31, 0.0, 12.88], [-8.78, 4.73, 14.08], [-11.7, 1.28, 14.08], [-11.7, 4.29, 16.51], [-8.78, 1.72, 16.51], [-7.31, 3.0, 17.7], [-10.24, 3.0, 17.7], [-11.7, 1.72, 18.9], [-8.78, 4.29, 18.9], [-8.78, 1.33, 21.19], [-11.75, 4.56, 21.17], [-10.55, 0.27, 22.13], [-7.68, 0.72, 23.15], [-9.57, 5.89, 24.2], [-11.63, 2.86, 24.45], [-5.85, 4.27, 6.8], [-2.93, 1.77, 6.79], [-1.46, 3.01, 8.02], [-4.39, 3.01, 8.02], [-5.85, 1.74, 9.22], [-2.93, 4.28, 9.23], [-2.93, 1.28, 11.69], [-5.85, 4.73, 11.69], [-4.39, 0.0, 12.88], [-1.46, 0.0, 12.88], [-2.93, 4.73, 14.08], [-5.85, 1.28, 14.08], [-5.85, 4.29, 16.51], [-2.93, 1.72, 16.51], [-1.46, 3.0, 17.7], [-4.39, 3.0, 17.7], [-5.85, 1.72, 18.9], [-2.93, 4.29, 18.9], [-2.93, 2.08, 22.02], [-5.79, 5.61, 23.09], [-3.79, 1.43, 24.01], [-1.41, 2.19, 23.76], [-3.01, 5.13, 24.69], [-7.38, 2.68, 24.35], [-0.0, 4.27, 6.8], [-14.63, 1.77, 6.79], [-13.17, 3.01, 8.02], [-16.09, 3.01, 8.02], [-0.0, 1.74, 9.22], [-14.63, 4.28, 9.23], [-14.63, 1.28, 11.69], [0.0, 4.73, 11.69], [-16.09, 0.0, 12.88], [-13.16, 0.0, 12.88], [-14.63, 4.73, 14.08], [0.0, 1.28, 14.08], [0.0, 4.29, 16.51], [-14.63, 1.72, 16.51], [-13.16, 3.0, 17.7], [-16.09, 3.0, 17.7], [0.0, 1.72, 18.9], [-14.63, 4.29, 18.9], [-14.61, 1.36, 21.17], [-0.13, 0.09, 23.36], [-15.61, 1.03, 23.22], [-12.81, 0.35, 22.15], [-13.79, 0.04, 24.25], [-15.79, 3.02, 24.34], [-5.03, 0.8, 38.01], [-2.84, 4.95, 36.87], [-2.84, 1.98, 36.57], [-5.03, 5.19, 36.72], [-5.03, 3.51, 35.25], [-5.03, 0.5, 35.01], [-2.83, 2.1, 33.51], [-2.83, 5.07, 33.52], [-5.03, 2.09, 33.52], [-5.03, 0.6, 31.93], [-5.03, 3.6, 31.93], [-2.84, 5.1, 30.35], [-2.83, 2.08, 30.33], [-5.02, 5.09, 30.34], [-5.03, 3.51, 28.71], [-5.02, 0.56, 28.58], [-2.73, 1.88, 26.56], [-2.84, 4.93, 27.36], [-5.08, 2.13, 27.13], [-5.14, 3.68, 25.48], [-9.42, 0.8, 38.01], [-7.22, 4.95, 36.87], [-7.22, 1.98, 36.57], [-9.42, 5.19, 36.72], [-9.42, 3.51, 35.25], [-9.41, 0.5, 35.01], [-7.22, 2.1, 33.51], [-7.22, 5.07, 33.52], [-9.42, 2.09, 33.52], [-9.41, 0.6, 31.93], [-9.41, 3.6, 31.93], [-7.21, 5.09, 30.34], [-7.21, 2.07, 30.35], [-9.41, 5.09, 30.38], [-9.43, 3.51, 28.81], [-9.42, 0.51, 28.64], [-7.25, 1.92, 26.94], [-7.24, 4.97, 27.34], [-9.45, 2.14, 27.21], [-9.5, 3.71, 25.7], [-13.81, 0.8, 38.01], [-11.61, 4.95, 36.87], [-11.61, 1.98, 36.57], [-13.81, 5.19, 36.72], [-13.8, 3.51, 35.25], [-13.8, 0.5, 35.01], [-11.61, 2.1, 33.51], [-11.61, 5.07, 33.52], [-13.81, 2.09, 33.52], [-13.8, 0.6, 31.93], [-13.8, 3.6, 31.93], [-11.61, 5.1, 30.41], [-11.61, 2.07, 30.37], [-13.81, 5.09, 30.38], [-13.8, 3.52, 28.81], [-13.81, 0.54, 28.63], [-11.62, 1.85, 26.87], [-11.61, 4.98, 27.5], [-13.79, 2.17, 27.19], [-13.67, 3.82, 25.75], [-0.64, 0.8, 38.01], [-16.0, 4.95, 36.87], [-16.0, 1.98, 36.57], [-0.64, 5.19, 36.72], [-0.64, 3.51, 35.25], [-0.64, 0.5, 35.01], [-16.0, 2.1, 33.51], [-16.0, 5.07, 33.52], [-0.64, 2.09, 33.52], [-0.64, 0.6, 31.93], [-0.64, 3.6, 31.93], [-16.01, 5.1, 30.36], [-16.01, 2.07, 30.35], [-0.65, 5.09, 30.33], [-0.62, 3.53, 28.69], [-0.63, 0.56, 28.58], [-16.01, 1.98, 26.84], [-15.97, 5.03, 27.37], [-0.61, 2.14, 27.12], [-0.53, 4.11, 25.44]], "relaxed_positions_A": [[-11.7, 4.27, 6.8], [-8.78, 1.77, 6.79], [-7.31, 3.01, 8.02], [-10.24, 3.01, 8.02], [-11.7, 1.74, 9.22], [-8.78, 4.28, 9.23], [-8.78, 1.28, 11.69], [-11.7, 4.73, 11.69], [-10.24, 0.0, 12.88], [-7.31, 0.0, 12.88], [-8.78, 4.73, 14.08], [-11.7, 1.28, 14.08], [-11.7, 4.29, 16.51], [-8.78, 1.72, 16.51], [-7.31, 3.0, 17.7], [-10.24, 3.0, 17.7], [-11.7, 1.72, 18.9], [-8.78, 4.29, 18.9], [-8.83, 1.33, 21.21], [-11.76, 4.54, 21.25], [-10.58, 0.28, 22.2], [-7.67, 0.73, 23.14], [-9.54, 5.92, 24.24], [-11.61, 2.85, 24.46], [-5.85, 4.27, 6.8], [-2.93, 1.77, 6.79], [-1.46, 3.01, 8.02], [-4.39, 3.01, 8.02], [-5.85, 1.74, 9.22], [-2.93, 4.28, 9.23], [-2.93, 1.28, 11.69], [-5.85, 4.73, 11.69], [-4.39, 0.0, 12.88], [-1.46, 0.0, 12.88], [-2.93, 4.73, 14.08], [-5.85, 1.28, 14.08], [-5.85, 4.29, 16.51], [-2.93, 1.72, 16.51], [-1.46, 3.0, 17.7], [-4.39, 3.0, 17.7], [-5.85, 1.72, 18.9], [-2.93, 4.29, 18.9], [-2.95, 2.16, 22.03], [-5.8, 5.6, 22.98], [-3.91, 1.45, 23.98], [-1.48, 2.16, 23.8], [-3.04, 5.27, 24.72], [-7.32, 2.68, 24.36], [-0.0, 4.27, 6.8], [-14.63, 1.77, 6.79], [-13.17, 3.01, 8.02], [-16.09, 3.01, 8.02], [-0.0, 1.74, 9.22], [-14.63, 4.28, 9.23], [-14.63, 1.28, 11.69], [0.0, 4.73, 11.69], [-16.09, 0.0, 12.88], [-13.16, 0.0, 12.88], [-14.63, 4.73, 14.08], [0.0, 1.28, 14.08], [0.0, 4.29, 16.51], [-14.63, 1.72, 16.51], [-13.16, 3.0, 17.7], [-16.09, 3.0, 17.7], [0.0, 1.72, 18.9], [-14.63, 4.29, 18.9], [-14.62, 1.35, 21.22], [-0.18, 0.08, 23.32], [-15.66, 1.01, 23.26], [-12.84, 0.32, 22.22], [-13.84, 0.05, 24.3], [-15.87, 3.01, 24.38], [-5.02, 0.76, 38.0], [-2.82, 4.92, 36.87], [-2.82, 1.95, 36.57], [-5.02, 5.16, 36.72], [-5.02, 3.47, 35.25], [-5.02, 0.47, 35.01], [-2.82, 2.06, 33.5], [-2.82, 5.03, 33.51], [-5.02, 2.05, 33.51], [-5.02, 0.56, 31.93], [-5.02, 3.57, 31.93], [-2.82, 5.07, 30.36], [-2.82, 2.05, 30.33], [-5.01, 5.05, 30.32], [-5.0, 3.49, 28.72], [-5.0, 0.53, 28.62], [-2.74, 1.81, 26.61], [-2.83, 4.88, 27.39], [-5.01, 2.08, 27.13], [-5.06, 3.63, 25.48], [-9.41, 0.76, 38.0], [-7.21, 4.92, 36.87], [-7.21, 1.95, 36.57], [-9.41, 5.16, 36.72], [-9.4, 3.47, 35.25], [-9.4, 0.47, 35.01], [-7.21, 2.06, 33.5], [-7.21, 5.03, 33.51], [-9.41, 2.05, 33.51], [-9.4, 0.56, 31.93], [-9.4, 3.57, 31.93], [-7.2, 5.06, 30.33], [-7.2, 2.04, 30.34], [-9.4, 5.05, 30.36], [-9.41, 3.49, 28.79], [-9.39, 0.49, 28.64], [-7.2, 1.92, 26.94], [-7.2, 4.96, 27.27], [-9.42, 2.1, 27.2], [-9.47, 3.64, 25.65], [-13.8, 0.76, 38.0], [-11.6, 4.92, 36.87], [-11.6, 1.95, 36.57], [-13.8, 5.16, 36.72], [-13.79, 3.47, 35.25], [-13.79, 0.47, 35.01], [-11.6, 2.06, 33.5], [-11.6, 5.03, 33.51], [-13.79, 2.05, 33.51], [-13.79, 0.56, 31.93], [-13.79, 3.57, 31.93], [-11.6, 5.07, 30.38], [-11.6, 2.04, 30.36], [-13.8, 5.07, 30.36], [-13.79, 3.51, 28.79], [-13.81, 0.52, 28.64], [-11.6, 1.89, 26.95], [-11.59, 4.98, 27.42], [-13.79, 2.14, 27.2], [-13.67, 3.74, 25.7], [-0.63, 0.76, 38.0], [-15.99, 4.92, 36.87], [-15.99, 1.95, 36.57], [-0.63, 5.16, 36.72], [-0.63, 3.47, 35.25], [-0.63, 0.47, 35.01], [-15.99, 2.06, 33.5], [-15.99, 5.03, 33.51], [-0.63, 2.05, 33.51], [-0.63, 0.56, 31.93], [-0.63, 3.57, 31.93], [-16.0, 5.07, 30.34], [-16.0, 2.05, 30.34], [-0.64, 5.06, 30.32], [-0.63, 3.51, 28.71], [-0.63, 0.54, 28.62], [-16.02, 2.0, 26.9], [-15.97, 5.03, 27.31], [-0.63, 2.11, 27.12], [-0.59, 4.05, 25.47]], "largest_force_eV_per_A": 0.069}, "notes_on_the_results": {"warnings": ["The joined cell has rearranged, moving an atom of Si in SiSe₂ by 2.5 Å, and another search could end elsewhere.", "The crystals have begun to react or mix, and the values include that. These atoms have lost at least half of their shortest bonds to their own crystal, and are bonded to the other: 3 Se of SiSe₂ (from Si to Sc), 1 Si of SiSe₂ (from Se to Sc) and 1 Se of SiSe₂ (from Si to In)."]}, "run_times": ["structure search with the learned potential PET-MAD and D3 (152 atoms): 503 s on 16 vCPUs (AMD EPYC).", "r²SCAN+rVV10 potentials and edges of a bulk crystal in our DFT code (6 atoms): 6 s on 16 vCPUs (AMD EPYC).", "HSE06 band edges of a bulk crystal in our DFT code (6 atoms): 11 s on 16 vCPUs (AMD EPYC).", "r²SCAN+rVV10 relaxation of a slab in our DFT code, 3 runs (72 to 152 atoms): 65 to 1,370 s each on 16 vCPUs (Intel Xeon).", "r²SCAN+rVV10 single point of a slab in our DFT code, 3 runs (72 to 152 atoms): 139 to 494 s each on 16 vCPUs (Intel Xeon)."]}